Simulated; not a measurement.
{"formula": "BaBi2Al4O12", "space_group": "I4/m", "property": "lattice thermal conductivity", "of": {"temperature_K": 300}, "method": {"name": "the phonons' Boltzmann equation with three-phonon, four-phonon and isotope scattering, and wave-like tunnelling between branches, on forces from r²SCAN", "program": "The DFT code, phono3py 4.13 and FourPhonon 1.3, with our own scripts for the force constants", "known_error": "In our test of r²SCAN near 300 K on 44 crystals that are bonded in three dimensions, it lay typically 13% above single crystals' measured values and 50% above polycrystals', and one in ten was off by a factor of 2."}, "notes": ["The crystal is taken as perfectly ordered, and any mixing of its elements on one kind of site, as in a solid solution, would usually lower the conductivity, and greatly if their masses differ widely.", "The conductivity is a mean over directions, for the perfect lattice as it is at 0 K, whether or not that survives to this temperature.", "The force constants were fitted to the forces in 38 randomly displaced supercells, with Born charges found by perturbation theory with r²SCAN.", "The strongest bonds set the cubic forces' share, which says little of a loosely held atom.", "The carriers' medians are weighted by the heat that each mode carries, and that of the free path needn't be the product of the other two. These medians follow whichever modes still carry the heat, so more scattering can raise them.", "Branches are counted from the lowest at each wavevector.", "The phonons' mesh has 90 wavevectors, and a listed mode's share of the heat is that of all its equivalent wavevectors together. The modes nearest Γ also stand for the longer waves that the mesh misses, so their shares, and those of the lowest frequencies, depend on the mesh.", "Tunnelling between branches is in the conductivity, and is left out of the shares of the heat and of the medians.", "An element's sites are numbered in the order in which the structure lists them.", "Wavevectors q are in the reciprocal axes of the conventional cell.", "The vibrations are calculated without spin–orbit coupling, which can shift them with such heavy atoms.", "The remaining notes are on the crystal's structure and ground state.", "The gap in r²SCAN is typically 20 to 30% too narrow, by our tests."], "values": {"conductivity_W_per_m_K": 5.3, "conductivity_by_axis_W_per_m_K": {"a": 5.0, "b": 5.0, "c": 6.0}, "isotopically_pure_conductivity_W_per_m_K": 5.4, "conductivity_in_100_nm_grains_W_per_m_K": 3.4, "conductivity_by_axis_within_one_100_nm_grain_W_per_m_K": {"a": 3.0, "b": 3.0, "c": 4.0}, "frequency_below_which_heat_is_carried_in_100_nm_grains_cm-1": {"50%": 63, "90%": 266}, "percent_of_heat_by_the_lowest_three_branches_in_100_nm_grains": 55, "lattice_thermal_diffusivity_mm2_per_s": 2.1, "isochoric_heat_capacity_MJ_per_m3_K": 2.5, "heat_carriers": {"median_free_path_nm": 63, "median_speed_km_per_s": 2.9, "median_lifetime_ps": 22, "percent_of_heat_capacity_that_carries_half_the_heat": 0.51}, "frequency_below_which_heat_is_carried_cm-1": {"50%": 56, "90%": 171}, "percent_of_heat_by_frequency_cm-1": {"0 to 50": 47, "50 to 100": 33, "100 to 150": 9, "150 to 200": 2, "200 to 250": 2, "250 to 300": 1, "300 to 350": 2, "over 350": 4}, "percent_of_heat_by_branch": {"1": 33, "2": 19, "3": 17, "4": 1, "5": 2, "6": 1, "7 to 114": 25}, "modes_that_carry_the_most_heat": [{"branch": 3, "at": "q = (1/3, 0, 0)", "equivalent_wavevectors": 4, "frequency_cm-1": 59, "speed_km_per_s": 5.1, "lifetime_ps": 26, "percent_of_heat": 11.7}, {"branch": 1, "at": "q = (1/3, 0, 0)", "equivalent_wavevectors": 4, "frequency_cm-1": 34, "speed_km_per_s": 4.2, "lifetime_ps": 25, "percent_of_heat": 7.6}, {"branch": 1, "at": "q = (1/3, 0, 1/5)", "equivalent_wavevectors": 8, "frequency_cm-1": 41, "speed_km_per_s": 3.4, "lifetime_ps": 24, "percent_of_heat": 7.4}, {"branch": 1, "at": "q = (1/3, 1/3, 1/5)", "equivalent_wavevectors": 8, "frequency_cm-1": 46, "speed_km_per_s": 3.2, "lifetime_ps": 21, "percent_of_heat": 5.3}, {"branch": 1, "at": "q = (1/3, 1/3, 0)", "equivalent_wavevectors": 4, "frequency_cm-1": 38, "speed_km_per_s": 3.6, "lifetime_ps": 29, "percent_of_heat": 5.2}, {"branch": 2, "at": "q = (1/3, 0, 1/5)", "equivalent_wavevectors": 8, "frequency_cm-1": 47, "speed_km_per_s": 2.9, "lifetime_ps": 22, "percent_of_heat": 4.9}, {"branch": 3, "at": "q = (0, 0, 1/5)", "equivalent_wavevectors": 2, "frequency_cm-1": 49, "speed_km_per_s": 5.0, "lifetime_ps": 30, "percent_of_heat": 3.7}, {"branch": 2, "at": "q = (0, 0, 1/5)", "equivalent_wavevectors": 2, "frequency_cm-1": 27, "speed_km_per_s": 3.5, "lifetime_ps": 61, "percent_of_heat": 3.6}], "heat_capacity_weighted_anharmonic_linewidth_percent_of_frequency": 1.2, "cubic_forces_at_classical_thermal_displacements_percent_of_harmonic": 13, "four_phonon_percent_of_heat_carrying_phonons_scattering": 7, "tunnelling_percent_of_conductivity": 8}, "structure": {"cell": {"a": 10.027, "c": 9.006}, "sites": [["Ba", "4e", 0, 0, 0.2158], ["Bi", "8h", 0.1562, 0.3523, 0], ["Al", "16i", 0.1506, 0.6693, 0.166], ["O", "8h", 0.1435, 0.8008, 0], ["O", "8h", 0.152, 0.5573, 0], ["O", "16i", 0.0345, 0.3277, 0.1855], ["O", "16i", 0.1589, 0.7988, 0.3279]], "relaxed_in": "r²SCAN", "starting_structure": "a guess, made by putting other elements into another crystal's structure, and relaxing or resizing it with learned potentials"}, "ground_state": {"method": "r²SCAN", "program": "dft", "energy_above_hull_meV_per_atom": 11, "magnetic_order": "none"}, "notes_on_the_results": {"notes": ["The conductivity would be 9% higher without four-phonon scattering, and 1% higher in the relaxation-time approximation.", "Our own correction for the longest sound waves, which phono3py's mesh samples poorly, gives 20% of the conductivity.", "The grains' walls are taken to scatter every phonon. The conductivity in grains includes 0.43 W/(m K) of tunnelling, which was calculated again with the walls' scattering added to the modes' widths. The values by axis within one grain include tunnelling.", "Tunnelling isn't calculated again for the mean values without four-phonon scattering and with one isotope of each element, but is held at 0.43 W/(m K).", "By the fitted force constants, the lowest optical mode at Γ is 62 cm⁻¹, moving the atoms mostly along c, with 84% of its kinetic energy on Ba; and the lowest mode of the waves that double the cell, at q = (1/2, 1/2, 0), is 55 cm⁻¹, moving the atoms mostly perpendicular to c, with 60% of its kinetic energy on Bi, 27% on O (13% on O3) and 12% on Al. A mode can be low because its atoms are heavy, so these shares needn't show which atom is held most loosely.", "A separate calculation of its harmonic spectrum, by frozen waves, found no imaginary mode at its own wavevectors."]}, "run_times": {"this_property": ["Drawing of randomly displaced supercells: 4 s on 4 vCPUs (Intel Xeon).", "r²SCAN single point, 42 runs: from 10 s (114 atoms, 2 k-points) to 63 s (114 atoms, 2×2×2 k-mesh) on 16 vCPUs, summing to 16 min.", "r²SCAN DFPT permittivity and Born charges with their ground state (38 atoms, 32 k-points, further k-points of its own for the field's response): 39 s on 16 vCPUs (AMD EPYC).", "phono3py and FourPhonon, phonon Boltzmann transport with three-phonon scattering and randomly sampled four-phonon processes, after a fit of force constants to given forces (38 atoms, 90 three-phonon q-points): 4.0 min on 16 vCPUs (AMD EPYC).", "Together these used 5.4 vCPU-hours."]}}